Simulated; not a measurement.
{"material": "amorphous Si₈₈Al₁₂ oxide", "family": "silicate, aluminate and oxynitride glasses", "design": {"Al": 12, "Mg": 0, "Sr": 0, "La": 0, "Y": 0, "Sc": 0, "Ta": 0, "Ti": 0, "nitrogen": 0}, "nominal_atomic_percent": {"Si": 29.93, "Al": 4.08, "O": 65.99}, "method": "One small cell of this glass, which a learned potential quenched from the melt. r²SCAN in the DFT code relaxed the atoms without spin, in a cell whose volume the potential had set, and HSE06 was run on the result. A gap lies between a cell's highest filled and lowest empty levels at Γ, so tail and defect states count. The formation energy is from the elements' crystals and O₂ and N₂ molecules, with no correction. The quench is many orders of magnitude faster than any real melt's, and the glass has no hydrogen or pores, so a deposited film may be denser or lighter. This composition may crystallise or unmix when it is really melted.", "check_against_measurements": "None of these values has been checked against measurements.", "atoms_in_the_cell": {"Al": 4, "O": 54, "Si": 24}, "shows_crystalline_order": false, "formation_energy_ev_per_atom": -2.91, "r2scan_gap_ev": 5.031, "hse06_gap_ev": 6.152, "relaxation": {"converged": true, "steps": 6, "energy_change_ev": -0.083, "largest_force_left_ev_per_angstrom": 0.02}, "structure_from_the_learned_potential": {"cubic_cell_side_angstrom": 10.689, "positions_angstrom": {"Al": [[2.222, 8.448, 1.168], [3.338, 10.628, 5.545], [0.558, 9.647, 4.936], [6.56, 2.986, 4.662]], "O": [[10.018, 3.866, 9.001], [7.554, 4.355, 9.688], [0.481, 0.18, 3.7], [4.835, 10.009, 9.8], [8.256, 6.575, 5.065], [7.035, 0.332, 0.447], [1.364, 8.076, 8.036], [0.735, 8.495, 0.43], [2.411, 1.302, 5.99], [4.724, 8.345, 4.287], [2.735, 10.007, 1.677], [9.817, 8.9, 9.078], [8.865, 1.062, 2.307], [7.226, 5.931, 1.145], [3.201, 3.616, 7.086], [0.189, 9.924, 6.647], [8.936, 7.954, 0.835], [0.67, 3.043, 6.955], [6.886, 8.035, 2.713], [7.954, 9.275, 5.77], [8.778, 2.249, 10.675], [4.018, 1.783, 1.693], [7.98, 3.917, 4.709], [5.521, 6.004, 9.982], [6.609, 10.348, 3.948], [5.293, 3.694, 5.528], [6.49, 8.393, 0.228], [9.382, 4.831, 6.734], [10.328, 5.089, 4.334], [10.577, 2.705, 3.319], [4.2, 10.027, 6.953], [8.968, 0.901, 4.765], [9.635, 10.461, 0.306], [3.96, 0.28, 3.934], [2.883, 6.88, 1.386], [8.049, 2.182, 8.166], [5.679, 3.702, 0.67], [1.113, 5.523, 7.676], [3.966, 4.509, 2.37], [5.435, 8.024, 8.169], [1.902, 3.643, 4.756], [6.845, 1.346, 5.876], [1.422, 4.82, 2.481], [3.295, 6.564, 8.805], [5.219, 5.324, 7.544], [9.656, 7.628, 6.919], [3.058, 7.021, 6.296], [2.335, 9.118, 4.955], [5.182, 9.909, 1.907], [5.952, 2.727, 3.091], [6.463, 10.688, 8.01], [10.113, 8.419, 4.444], [2.876, 6.548, 3.851], [5.493, 2.586, 7.863]], "Si": [[10.604, 8.712, 7.679], [4.884, 3.192, 2.004], [9.969, 1.213, 3.491], [8.941, 5.084, 5.191], [2.82, 5.667, 2.469], [8.971, 7.975, 5.489], [4.905, 6.522, 8.598], [5.912, 9.88, 0.321], [6.692, 1.541, 7.558], [6.484, 4.961, 0.044], [3.791, 0.308, 2.356], [7.66, 0.041, 5.106], [3.269, 7.726, 4.854], [4.802, 3.842, 7.02], [9.963, 8.924, 10.686], [7.436, 7.53, 1.244], [0.708, 4.042, 3.722], [8.599, 3.171, 9.366], [5.175, 9.653, 8.18], [2.176, 6.751, 7.662], [10.66, 4.357, 7.593], [2.082, 2.848, 6.176], [5.83, 9.089, 3.331], [8.564, 0.865, 0.752]]}}, "structure_relaxed_by_dft": {"cubic_cell_side_angstrom": 10.689, "positions_angstrom": {"Al": [[2.199, 8.437, 1.185], [3.329, 10.628, 5.565], [0.541, 9.692, 4.935], [6.569, 3.044, 4.627]], "O": [[10.023, 3.85, 8.993], [7.543, 4.332, 9.685], [0.511, 0.232, 3.696], [4.827, 10.003, 9.815], [8.283, 6.593, 5.047], [7.035, 0.332, 0.455], [1.381, 8.1, 8.039], [0.733, 8.481, 0.405], [2.411, 1.304, 6.007], [4.721, 8.332, 4.272], [2.724, 9.982, 1.73], [9.814, 8.918, 9.061], [8.857, 1.077, 2.316], [7.217, 5.92, 1.129], [3.199, 3.632, 7.064], [0.188, 9.941, 6.646], [8.936, 7.931, 0.812], [0.657, 3.066, 6.913], [6.893, 8.024, 2.697], [7.973, 9.274, 5.806], [8.792, 2.246, 10.674], [4.0, 1.771, 1.701], [8.007, 3.938, 4.69], [5.507, 5.993, 9.978], [6.629, 10.312, 3.962], [5.283, 3.704, 5.495], [6.494, 8.393, 0.224], [9.348, 4.836, 6.755], [10.376, 5.104, 4.4], [10.54, 2.738, 3.329], [4.198, 10.027, 6.974], [8.984, 0.871, 4.759], [9.629, 10.444, 0.329], [3.962, 0.302, 3.954], [2.883, 6.878, 1.396], [8.038, 2.17, 8.176], [5.659, 3.7, 0.669], [1.094, 5.536, 7.655], [3.959, 4.506, 2.39], [5.425, 8.014, 8.178], [1.922, 3.603, 4.72], [6.852, 1.323, 5.887], [1.407, 4.83, 2.483], [3.29, 6.544, 8.805], [5.233, 5.307, 7.536], [9.711, 7.626, 6.898], [3.07, 7.029, 6.308], [2.332, 9.125, 4.96], [5.186, 9.914, 1.917], [5.962, 2.723, 3.069], [6.468, 10.676, 8.042], [10.096, 8.474, 4.422], [2.849, 6.547, 3.864], [5.488, 2.572, 7.822]], "Si": [[10.619, 8.727, 7.672], [4.87, 3.188, 2.005], [9.969, 1.236, 3.49], [8.959, 5.104, 5.202], [2.806, 5.662, 2.481], [9.001, 7.984, 5.49], [4.895, 6.5, 8.584], [5.915, 9.878, 0.327], [6.689, 1.528, 7.562], [6.475, 4.947, 0.035], [3.798, 0.303, 2.378], [7.675, 0.027, 5.128], [3.255, 7.729, 4.859], [4.798, 3.834, 6.991], [9.955, 8.91, 10.667], [7.438, 7.516, 1.226], [0.711, 4.048, 3.734], [8.606, 3.16, 9.36], [5.175, 9.644, 8.19], [2.165, 6.753, 7.666], [10.65, 4.363, 7.58], [2.079, 2.852, 6.164], [5.838, 9.067, 3.33], [8.569, 0.863, 0.758]]}}, "run_times": ["a learned potential's quench at 7 K/ps in LAMMPS, 4 melts to a run, 4 runs (400 atoms): 4,075 to 4,500 s each on 4 vCPUs (AMD EPYC).", "a learned potential's quench of 6 small cells in LAMMPS (82 atoms): 289 s on 4 vCPUs (AMD EPYC).", "r²SCAN relaxation, 6 runs (80 to 82 atoms): 19 to 47 s each on 16 vCPUs (AMD EPYC, Intel Xeon).", "r²SCAN single point, 6 runs (80 to 82 atoms): 10 to 11 s each on 16 vCPUs (AMD EPYC, Intel Xeon).", "HSE06 single point, 6 runs (80 to 82 atoms): 18 to 24 s each on 16 vCPUs (AMD EPYC)."]}